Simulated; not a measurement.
{"formula": "Ba3Sr2Ti5O15", "space_group": "C2/m", "property": "cell", "units": {"volume": "Å³ per atom", "a": "Å", "b": "Å", "c": "Å", "β": "degrees"}, "notes": ["A calculated cell leaves out zero-point and thermal expansion, unless its method names them.", "The real crystal has Ba and Sr at random. This is an ordered model of it, in a supercell of five formula units, which isn't cubic.", "A method without structure_from relaxed the crystal itself. Its time sums all of its runs on this crystal, with any search of magnetic orders. A method with structure_from starts from that ground state, whose runs its time leaves out, and so does one with relaxed_again_from, which then relaxes the crystal by its own method. Runs on elements and free atoms, which many crystals share, are mostly left out too. Machines differ, so like runs' times can differ severalfold. K-points are counted before symmetry."], "calculated": {"the local density approximation": [{"method": "LDA", "program": "our DFT code", "values": {"volume": 11.89, "a": 16.549, "b": 5.521, "c": 6.763, "β": 105.8}, "vCPU_hours": 0.28, "longest_run": "Our DFT code, LDA single point (25 atoms, 36 k-points, spin-polarised): 23 s on 4 vCPUs (Intel Xeon)"}], "GGAs": [{"method": "AM05", "program": "VASP 6.6.1", "values": {"volume": 12.28, "a": 16.726, "b": 5.58, "c": 6.834, "β": 105.8}}, {"method": "BLYP", "program": "our DFT code", "values": {"volume": 13.07, "a": 17.079, "b": 5.698, "c": 6.98, "β": 105.8}, "vCPU_hours": 0.32, "longest_run": "Our DFT code, BLYP single point (25 atoms, 36 k-points, spin-polarised): 24 s on 4 vCPUs (Intel Xeon)"}, {"method": "PBE", "program": "VASP 6.6.1", "values": {"volume": 12.68, "a": 16.906, "b": 5.64, "c": 6.908, "β": 105.8}}, {"method": "PBE", "program": "our DFT code", "values": {"volume": 12.67, "a": 16.904, "b": 5.64, "c": 6.907, "β": 105.79}, "vCPU_hours": 0.23, "longest_run": "Our DFT code, PBE single point (25 atoms, 36 k-points, spin-polarised): 26 s on 4 vCPUs (Intel Xeon)"}, {"method": "PBEsol", "program": "our DFT code", "values": {"volume": 12.22, "a": 16.702, "b": 5.572, "c": 6.824, "β": 105.8}, "vCPU_hours": 0.25, "longest_run": "Our DFT code, PBEsol single point (25 atoms, 36 k-points, spin-polarised): 20 s on 4 vCPUs (Intel Xeon)"}, {"method": "PBEsol", "program": "VASP 6.6.1", "values": {"volume": 12.23, "a": 16.705, "b": 5.573, "c": 6.826, "β": 105.8}}, {"method": "revPBE", "program": "our DFT code", "values": {"volume": 12.92, "a": 17.014, "b": 5.676, "c": 6.952, "β": 105.8}, "vCPU_hours": 0.26, "longest_run": "Our DFT code, revPBE single point (25 atoms, 36 k-points, spin-polarised): 27 s on 4 vCPUs (Intel Xeon)"}, {"method": "RPBE", "program": "our DFT code", "values": {"volume": 13.02, "a": 17.056, "b": 5.69, "c": 6.97, "β": 105.8}, "vCPU_hours": 0.28, "longest_run": "Our DFT code, RPBE single point (25 atoms, 36 k-points, spin-polarised): 28 s on 4 vCPUs (Intel Xeon)"}], "GGAs with dispersion forces": [{"method": "BEEF-vdW", "program": "VASP 6.6.1", "values": {"volume": 12.8, "a": 16.959, "b": 5.659, "c": 6.931, "β": 105.79}}, {"method": "optB86b-vdW", "program": "VASP 6.6.1", "values": {"volume": 12.42, "a": 16.791, "b": 5.602, "c": 6.861, "β": 105.8}}, {"method": "optB88-vdW", "program": "VASP 6.6.1", "values": {"volume": 12.55, "a": 16.847, "b": 5.621, "c": 6.884, "β": 105.79}}, {"method": "PBE+D3", "program": "our DFT code", "values": {"volume": 12.42, "a": 16.79, "b": 5.602, "c": 6.861, "β": 105.8}, "vCPU_hours": 0.3, "longest_run": "Our DFT code, PBE+D3 single point (25 atoms, 36 k-points, spin-polarised): 27 s on 4 vCPUs (Intel Xeon)"}, {"method": "rev-vdW-DF2", "program": "VASP 6.6.1", "values": {"volume": 12.45, "a": 16.802, "b": 5.606, "c": 6.866, "β": 105.8}}, {"method": "revPBE+D3", "program": "our DFT code", "values": {"volume": 12.43, "a": 16.795, "b": 5.603, "c": 6.863, "β": 105.8}, "vCPU_hours": 0.25, "longest_run": "Our DFT code, revPBE+D3 single point with band energies (25 atoms, 36 k-points, bands at 35 k-points): 23 s on 4 vCPUs (Intel Xeon)"}, {"method": "rVV10", "program": "VASP 6.6.1", "values": {"volume": 12.8, "a": 16.957, "b": 5.658, "c": 6.93, "β": 105.79}}, {"method": "vdW-DF-cx", "program": "VASP 6.6.1", "values": {"volume": 12.3, "a": 16.737, "b": 5.584, "c": 6.839, "β": 105.8}}, {"method": "vdW-DF2", "program": "VASP 6.6.1", "values": {"volume": 13.28, "a": 17.168, "b": 5.73, "c": 7.017, "β": 105.79}}, {"method": "vdW-DF3-opt2", "program": "VASP 6.6.1", "values": {"volume": 12.39, "a": 16.777, "b": 5.598, "c": 6.855, "β": 105.8}}], "meta-GGAs": [{"method": "LAK", "program": "VASP 6.6.1", "values": {"volume": 12.72, "a": 16.927, "b": 5.647, "c": 6.916, "β": 105.8}}, {"method": "MS2", "program": "VASP 6.6.1", "values": {"volume": 12.37, "a": 16.769, "b": 5.595, "c": 6.851, "β": 105.8}}, {"method": "revTPSS", "program": "VASP 6.6.1", "values": {"volume": 12.46, "a": 16.807, "b": 5.608, "c": 6.867, "β": 105.8}}, {"method": "r²SCAN", "program": "our DFT code", "values": {"volume": 12.42, "a": 16.79, "b": 5.602, "c": 6.861, "β": 105.8}, "vCPU_hours": 0.32, "longest_run": "Our DFT code, r²SCAN single point (25 atoms, 144 k-points): 14 s on 16 vCPUs (AMD EPYC)"}, {"method": "r²SCAN", "program": "VASP 6.6.1", "values": {"volume": 12.42, "a": 16.79, "b": 5.602, "c": 6.86, "β": 105.8}}, {"method": "r²SCAN", "program": "ABINIT 10.8.3", "values": {"volume": 12.51, "a": 16.828, "b": 5.615, "c": 6.877, "β": 105.8}}, {"method": "r²SCAN+D3", "program": "our DFT code", "values": {"volume": 12.3, "a": 16.739, "b": 5.585, "c": 6.84, "β": 105.8}, "vCPU_hours": 0.28, "longest_run": "Our DFT code, r²SCAN+D3 single point with band energies (25 atoms, 36 k-points, bands at 10 k-points): 19 s on 4 vCPUs (Intel Xeon)"}, {"method": "r²SCAN+D4", "program": "our DFT code", "values": {"volume": 12.34, "a": 16.756, "b": 5.59, "c": 6.847, "β": 105.8}, "vCPU_hours": 0.28, "longest_run": "Our DFT code, r²SCAN+D4 single point with band energies (25 atoms, 36 k-points, bands at 10 k-points): 20 s on 4 vCPUs (Intel Xeon)"}, {"method": "r²SCAN+rVV10", "program": "our DFT code", "values": {"volume": 12.32, "a": 16.744, "b": 5.586, "c": 6.842, "β": 105.8}, "vCPU_hours": 0.31, "longest_run": "Our DFT code, r²SCAN+rVV10 single point with band energies (25 atoms, 36 k-points, bands at 86 k-points): 11 s on 16 vCPUs (AMD EPYC)"}, {"method": "SCAN", "program": "VASP 6.6.1", "values": {"volume": 12.35, "a": 16.762, "b": 5.593, "c": 6.848, "β": 105.8}}], "hybrid functionals": [{"method": "B3LYP", "program": "our DFT code", "values": {"volume": 12.64, "a": 16.886, "b": 5.634, "c": 6.901, "β": 105.8}, "vCPU_hours": 0.97, "longest_run": "Our DFT code, B3LYP relaxation (25 atoms, 20 k-points, 5 steps): 72 s on 16 vCPUs (Intel Xeon)"}, {"method": "HSE06", "program": "our DFT code", "values": {"volume": 12.27, "a": 16.726, "b": 5.58, "c": 6.834, "β": 105.8}, "vCPU_hours": 0.92, "longest_run": "Our DFT code, HSE06 single point with band energies (25 atoms, 36 k-points, bands at 10 k-points): 57 s on 16 vCPUs (AMD EPYC)"}, {"method": "HSE06", "program": "VASP 6.6.1", "values": {"volume": 12.28, "a": 16.725, "b": 5.581, "c": 6.834, "β": 105.8}}, {"method": "HSE06+D3", "program": "our DFT code", "values": {"volume": 11.96, "a": 16.581, "b": 5.532, "c": 6.775, "β": 105.8}, "vCPU_hours": 0.95, "longest_run": "Our DFT code, HSE06+D3 relaxation (25 atoms, 20 k-points, 6 steps): 59 s on 16 vCPUs (AMD EPYC)"}, {"method": "HSEsol", "program": "our DFT code", "values": {"volume": 11.99, "a": 16.594, "b": 5.536, "c": 6.78, "β": 105.8}, "vCPU_hours": 3.1, "longest_run": "Our DFT code, HSEsol relaxation (25 atoms, 20 k-points, 6 steps): 7.0 min on 16 vCPUs (Intel Xeon)"}, {"method": "PBE0", "program": "our DFT code", "values": {"volume": 12.27, "a": 16.723, "b": 5.579, "c": 6.833, "β": 105.8}, "vCPU_hours": 0.74, "longest_run": "Our DFT code, PBE0 relaxation (25 atoms, 20 k-points, 5 steps): 45 s on 16 vCPUs (AMD EPYC)"}, {"method": "r²SCAN0", "program": "our DFT code", "values": {"volume": 12.16, "a": 16.675, "b": 5.563, "c": 6.814, "β": 105.8}, "vCPU_hours": 0.87, "longest_run": "Our DFT code, r²SCAN0 relaxation (25 atoms, 20 k-points, 6 steps): 72 s on 16 vCPUs (AMD EPYC)"}, {"method": "r²SCANh", "program": "our DFT code", "values": {"volume": 12.31, "a": 16.742, "b": 5.585, "c": 6.841, "β": 105.8}, "vCPU_hours": 0.85, "longest_run": "Our DFT code, r²SCANh single point with band energies (25 atoms, 36 k-points, bands at 10 k-points): 63 s on 16 vCPUs (AMD EPYC)"}]}, "without_a_value": [{"methods": ["r²SCAN-L in VASP"], "why": "Our set-up doesn't run it."}, {"methods": ["OFR2 in VASP"], "why": "Our set-up doesn't run it."}], "notes_on_the_results": {"notes": ["The starting structure is a guess, made by putting Sr on some of the Ba sites of a supercell of BaTiO3, with 25 atoms in the primitive cell."]}}